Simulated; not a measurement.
{"formula": "GeSb4S7", "space_group": "P2_1/m", "property": "infrared spectrum", "method": {"name": "r²SCAN+rVV10, from the harmonic vibrations at Γ and the Born charges, with the response to a field in r²SCAN", "program": "dft", "known_error": "In our tests of r²SCAN on 200 measured infrared and Raman lines of 41 crystals, half of the frequencies were within 1.6% and nine in ten within 7%, soft ones worst, but no intensity was compared with a measurement."}, "notes": ["By symmetry, the optical modes are 24Ag + 12Bg, seen in Raman spectra alone; and 11Au + 22Bu, seen in infrared spectra alone.", "Only a few kinds of bond are examined in naming a mode's motion, so it may also stretch others.", "The lines are at their harmonic, transverse frequencies. Stability away from Γ wasn't calculated. Intensities are areas, averaged over directions and for a mole of the formula as it's written. A relative one has the largest as 100, and is null where symmetry forbids the line. Brackets give the direction of the field that is absorbed. Only the main shares of the kinetic energy are given.", "The values leave out spin–orbit coupling.", "The remaining notes are on the crystal's structure and ground state.", "The gap in r²SCAN+rVV10 is typically 20 to 30% too narrow, by our tests."], "caution": "The crystal's structure or ground state is in some doubt; see the notes after the results.", "structure": {"cell": {"a": 11.343, "b": 3.814, "c": 13.97, "beta": 104.97}, "sites": [["Ge", "2e", 0.1377, 0.25, 0.2924], ["Sb", "2e", 0.4245, 0.25, 0.8759], ["Sb", "2e", 0.555, 0.25, 0.613], ["Sb", "2e", 0.8378, 0.25, 0.0272], ["Sb", "2e", 0.8479, 0.25, 0.4515], ["S", "2e", 0.0099, 0.25, 0.6088], ["S", "2e", 0.026, 0.25, 0.8923], ["S", "2e", 0.261, 0.25, 0.4617], ["S", "2e", 0.3926, 0.25, 0.0434], ["S", "2e", 0.5409, 0.25, 0.3172], ["S", "2e", 0.7386, 0.25, 0.7524], ["S", "2e", 0.7467, 0.25, 0.1744]], "relaxed_in": "r²SCAN+rVV10", "starting_structure": "a guess, made by putting other elements into another crystal's structure, and relaxing or resizing it with learned potentials"}, "values": {"infrared_active_lines": 33, "strongest_line_cm-1": 111, "its_intensity_km_per_mol": 2756, "total_intensity_km_per_mol": 8601, "highest_polar_longitudinal_frequency_cm-1": 350, "lines": [{"frequency_cm-1": 24, "symmetry": "Au (∥ b)", "relative_intensity": 0, "raman_active": false, "kinetic_energy": "Sb 71%, S 21%"}, {"frequency_cm-1": 31, "symmetry": "Bu (⊥ b)", "relative_intensity": 0, "raman_active": false, "kinetic_energy": "Sb 62%, S 30%"}, {"frequency_cm-1": 41, "symmetry": "Bu (⊥ b)", "relative_intensity": 1, "raman_active": false, "kinetic_energy": "Sb 61%, S 26%"}, {"frequency_cm-1": 41, "symmetry": "Bg", "relative_intensity": null, "raman_active": true, "kinetic_energy": "Sb 98%"}, {"frequency_cm-1": 47, "symmetry": "Ag", "relative_intensity": null, "raman_active": true, "kinetic_energy": "Sb 81%, S 16%"}, {"frequency_cm-1": 48, "symmetry": "Au (∥ b)", "relative_intensity": 9, "raman_active": false, "kinetic_energy": "Sb 90%"}, {"frequency_cm-1": 49, "symmetry": "Bg", "relative_intensity": null, "raman_active": true, "kinetic_energy": "Ge 47%, Sb 36%, S 17%"}, {"frequency_cm-1": 50, "symmetry": "Ag", "relative_intensity": null, "raman_active": true, "kinetic_energy": "Sb 47%, Ge 31%, S 22%"}, {"frequency_cm-1": 51, "symmetry": "Au (∥ b)", "relative_intensity": 2, "raman_active": false, "kinetic_energy": "Sb 87%"}, {"frequency_cm-1": 51, "symmetry": "Bu (⊥ b)", "relative_intensity": 4, "raman_active": false, "kinetic_energy": "Sb 71%, S 23%"}, {"frequency_cm-1": 54, "symmetry": "Ag", "relative_intensity": null, "raman_active": true, "kinetic_energy": "Sb 42%, Ge 33%, S 25%"}, {"frequency_cm-1": 56, "symmetry": "Bg", "relative_intensity": null, "raman_active": true, "kinetic_energy": "Sb 93%"}, {"frequency_cm-1": 60, "symmetry": "Bu (⊥ b)", "relative_intensity": 0, "raman_active": false, "kinetic_energy": "Sb 66%, S 33%"}, {"frequency_cm-1": 61, "symmetry": "Bg", "relative_intensity": null, "raman_active": true, "kinetic_energy": "Sb 87%"}, {"frequency_cm-1": 66, "symmetry": "Au (∥ b)", "relative_intensity": 0, "raman_active": false, "kinetic_energy": "Ge 63%, Sb 29%"}, {"frequency_cm-1": 67, "symmetry": "Bg", "relative_intensity": null, "raman_active": true, "kinetic_energy": "Sb 54%, Ge 38%"}, {"frequency_cm-1": 72, "symmetry": "Bu (⊥ b)", "relative_intensity": 8, "raman_active": false, "kinetic_energy": "Sb 71%, S 28%"}, {"frequency_cm-1": 75, "symmetry": "Ag", "relative_intensity": null, "raman_active": true, "kinetic_energy": "Sb 74%, S 19%"}, {"frequency_cm-1": 82, "symmetry": "Bu (⊥ b)", "relative_intensity": 4, "raman_active": false, "kinetic_energy": "Sb 70%, S 22%"}, {"frequency_cm-1": 83, "symmetry": "Ag", "relative_intensity": null, "raman_active": true, "kinetic_energy": "Sb 79%, S 20%"}, {"frequency_cm-1": 97, "symmetry": "Ag", "relative_intensity": null, "raman_active": true, "kinetic_energy": "Sb 62%, S 19%, Ge 19%"}, {"frequency_cm-1": 101, "symmetry": "Bu (⊥ b)", "relative_intensity": 15, "raman_active": false, "kinetic_energy": "Ge 42%, S 36%, Sb 22%"}, {"frequency_cm-1": 105, "symmetry": "Bu (⊥ b)", "relative_intensity": 5, "raman_active": false, "kinetic_energy": "Sb 40%, S 37%, Ge 23%"}, {"frequency_cm-1": 110, "symmetry": "Ag", "relative_intensity": null, "raman_active": true, "kinetic_energy": "Sb 84%, S 16%"}, {"frequency_cm-1": 111, "symmetry": "Au (∥ b)", "relative_intensity": 100, "raman_active": false, "kinetic_energy": "S 76%", "motion": "stretches Sb–S"}, {"frequency_cm-1": 120, "symmetry": "Au (∥ b)", "relative_intensity": 27, "raman_active": false, "kinetic_energy": "S 80%, Sb 19%", "motion": "stretches Sb–S"}, {"frequency_cm-1": 120, "symmetry": "Ag", "relative_intensity": null, "raman_active": true, "kinetic_energy": "Sb 46%, Ge 35%, S 19%"}, {"frequency_cm-1": 124, "symmetry": "Bu (⊥ b)", "relative_intensity": 7, "raman_active": false, "kinetic_energy": "S 60%, Sb 38%"}, {"frequency_cm-1": 126, "symmetry": "Ag", "relative_intensity": null, "raman_active": true, "kinetic_energy": "Sb 71%, S 20%"}, {"frequency_cm-1": 133, "symmetry": "Ag", "relative_intensity": null, "raman_active": true, "kinetic_energy": "Sb 73%, S 23%"}, {"frequency_cm-1": 134, "symmetry": "Ag", "relative_intensity": null, "raman_active": true, "kinetic_energy": "S 84%"}, {"frequency_cm-1": 137, "symmetry": "Bu (⊥ b)", "relative_intensity": 1, "raman_active": false, "kinetic_energy": "S 75%, Ge 22%"}, {"frequency_cm-1": 154, "symmetry": "Ag", "relative_intensity": null, "raman_active": true, "kinetic_energy": "S 92%"}, {"frequency_cm-1": 178, "symmetry": "Bg", "relative_intensity": null, "raman_active": true, "kinetic_energy": "S 86%", "motion": "stretches Ge–S"}, {"frequency_cm-1": 187, "symmetry": "Bg", "relative_intensity": null, "raman_active": true, "kinetic_energy": "S 99%", "motion": "stretches Sb–S"}, {"frequency_cm-1": 188, "symmetry": "Ag", "relative_intensity": null, "raman_active": true, "kinetic_energy": "S 96%", "motion": "stretches Sb–S"}, {"frequency_cm-1": 189, "symmetry": "Au (∥ b)", "relative_intensity": 3, "raman_active": false, "kinetic_energy": "S 92%", "motion": "stretches Ge–S"}, {"frequency_cm-1": 193, "symmetry": "Bg", "relative_intensity": null, "raman_active": true, "kinetic_energy": "S 99%", "motion": "stretches Sb–S"}, {"frequency_cm-1": 198, "symmetry": "Ag", "relative_intensity": null, "raman_active": true, "kinetic_energy": "S 90%", "motion": "stretches Sb–S"}, {"frequency_cm-1": 201, "symmetry": "Bu (⊥ b)", "relative_intensity": 27, "raman_active": false, "kinetic_energy": "S 67%, Sb 23%", "motion": "stretches Sb–S"}, {"frequency_cm-1": 203, "symmetry": "Bg", "relative_intensity": null, "raman_active": true, "kinetic_energy": "S 96%", "motion": "stretches Sb–S"}, {"frequency_cm-1": 206, "symmetry": "Au (∥ b)", "relative_intensity": 0, "raman_active": false, "kinetic_energy": "S 100%", "motion": "stretches Sb–S"}, {"frequency_cm-1": 209, "symmetry": "Au (∥ b)", "relative_intensity": 3, "raman_active": false, "kinetic_energy": "S 98%", "motion": "stretches Sb–S"}, {"frequency_cm-1": 212, "symmetry": "Bg", "relative_intensity": null, "raman_active": true, "kinetic_energy": "S 99%", "motion": "stretches Sb–S"}, {"frequency_cm-1": 212, "symmetry": "Bu (⊥ b)", "relative_intensity": 20, "raman_active": false, "kinetic_energy": "S 85%", "motion": "stretches Sb–S"}, {"frequency_cm-1": 226, "symmetry": "Bu (⊥ b)", "relative_intensity": 7, "raman_active": false, "kinetic_energy": "S 90%", "motion": "stretches Sb–S"}, {"frequency_cm-1": 232, "symmetry": "Au (∥ b)", "relative_intensity": 8, "raman_active": false, "kinetic_energy": "S 87%", "motion": "stretches Sb–S"}, {"frequency_cm-1": 237, "symmetry": "Au (∥ b)", "relative_intensity": 12, "raman_active": false, "kinetic_energy": "S 89%", "motion": "stretches Sb–S"}, {"frequency_cm-1": 237, "symmetry": "Bg", "relative_intensity": null, "raman_active": true, "kinetic_energy": "S 88%", "motion": "stretches Sb–S"}, {"frequency_cm-1": 240, "symmetry": "Ag", "relative_intensity": null, "raman_active": true, "kinetic_energy": "S 89%", "motion": "stretches Sb–S"}, {"frequency_cm-1": 241, "symmetry": "Bg", "relative_intensity": null, "raman_active": true, "kinetic_energy": "S 91%", "motion": "stretches Sb–S"}, {"frequency_cm-1": 248, "symmetry": "Bu (⊥ b)", "relative_intensity": 9, "raman_active": false, "kinetic_energy": "S 80%, Sb 19%", "motion": "stretches Sb–S"}, {"frequency_cm-1": 252, "symmetry": "Ag", "relative_intensity": null, "raman_active": true, "kinetic_energy": "S 74%, Ge 19%", "motion": "stretches Ge–S"}, {"frequency_cm-1": 253, "symmetry": "Bu (⊥ b)", "relative_intensity": 2, "raman_active": false, "kinetic_energy": "S 75%, Ge 19%", "motion": "stretches Ge–S"}, {"frequency_cm-1": 258, "symmetry": "Ag", "relative_intensity": null, "raman_active": true, "kinetic_energy": "S 81%", "motion": "stretches Sb–S"}, {"frequency_cm-1": 268, "symmetry": "Bu (⊥ b)", "relative_intensity": 7, "raman_active": false, "kinetic_energy": "S 87%", "motion": "stretches Sb–S"}, {"frequency_cm-1": 276, "symmetry": "Bu (⊥ b)", "relative_intensity": 7, "raman_active": false, "kinetic_energy": "S 82%, Ge 15%", "motion": "stretches Ge–S"}, {"frequency_cm-1": 284, "symmetry": "Ag", "relative_intensity": null, "raman_active": true, "kinetic_energy": "S 85%", "motion": "stretches Ge–S"}, {"frequency_cm-1": 295, "symmetry": "Ag", "relative_intensity": null, "raman_active": true, "kinetic_energy": "S 85%, Sb 15%", "motion": "stretches Sb–S"}, {"frequency_cm-1": 304, "symmetry": "Ag", "relative_intensity": null, "raman_active": true, "kinetic_energy": "S 88%", "motion": "stretches Sb–S"}, {"frequency_cm-1": 305, "symmetry": "Bu (⊥ b)", "relative_intensity": 6, "raman_active": false, "kinetic_energy": "S 81%, Sb 19%", "motion": "stretches Sb–S"}, {"frequency_cm-1": 307, "symmetry": "Ag", "relative_intensity": null, "raman_active": true, "kinetic_energy": "S 85%", "motion": "stretches Sb–S"}, {"frequency_cm-1": 318, "symmetry": "Bu (⊥ b)", "relative_intensity": 0, "raman_active": false, "kinetic_energy": "S 83%, Sb 17%", "motion": "stretches Sb–S"}, {"frequency_cm-1": 318, "symmetry": "Ag", "relative_intensity": null, "raman_active": true, "kinetic_energy": "S 85%", "motion": "stretches Sb–S"}, {"frequency_cm-1": 321, "symmetry": "Ag", "relative_intensity": null, "raman_active": true, "kinetic_energy": "S 85%", "motion": "stretches Sb–S"}, {"frequency_cm-1": 329, "symmetry": "Bu (⊥ b)", "relative_intensity": 2, "raman_active": false, "kinetic_energy": "S 82%, Sb 18%", "motion": "stretches Sb–S"}, {"frequency_cm-1": 334, "symmetry": "Bu (⊥ b)", "relative_intensity": 11, "raman_active": false, "kinetic_energy": "S 82%, Sb 16%", "motion": "stretches Sb–S"}, {"frequency_cm-1": 344, "symmetry": "Ag", "relative_intensity": null, "raman_active": true, "kinetic_energy": "S 83%", "motion": "stretches Sb–S"}, {"frequency_cm-1": 347, "symmetry": "Bu (⊥ b)", "relative_intensity": 2, "raman_active": false, "kinetic_energy": "S 79%, Sb 19%", "motion": "stretches Sb–S"}]}, "ground_state": {"method": "r²SCAN+rVV10", "program": "dft", "energy_above_hull_meV_per_atom": 25, "magnetic_order": "none"}, "notes_on_the_results": {"notes": ["The Born charges, as means over directions and each element's atoms, are 2.91 for Ge, 4.28 for Sb and −2.86 for S. A line's dipole needn't follow from the mean Born charges, since their principal values run from 2.20 to 3.98 for Ge, from 1.59 to 6.67 for Sb and from −4.49 to −1.01 for S.", "The remaining notes are on the crystal's structure and ground state.", "Learned potentials relaxed some other structures of this formula and put them higher, and DFT didn't calculate them, so one may still be lower."]}, "run_times": {"this_property": ["r²SCAN+rVV10 finite-difference Γ-point phonons with their ground state (24 atoms, 42 k-points): 5.1 min on 16 vCPUs (AMD EPYC).", "r²SCAN DFPT permittivity and Born charges with their ground state (24 atoms, 42 k-points, further k-points of its own for the field's response): 2.0 min on 16 vCPUs (AMD EPYC).", "Together these used 1.9 vCPU-hours."]}}